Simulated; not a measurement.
{"formula": "ZrPd6Ag", "space_group": "P4/mmm", "property": "Bader charges", "method": {"name": "r²SCAN, with Bader's analysis of the density", "program": "our DFT code", "known_error": "In our tests on over 100 crystals, our DFT code's and VASP's mean charges of an element differed by 0.01 e in the median, and by about 0.3 e at most, in perchlorates, where our DFT code's match a calculation with all the electrons."}, "notes": ["A Bader charge is not an oxidation state: in a salt it's usually smaller, and in an alloy it also counts how the atoms share the space.", "Our own script averages the atoms' charges, and gives any maximum of the density on a bond between two like atoms of a non-metal or metalloid to those atoms.", "Electrons between the atoms, as in an electride, count as an atom's unless the density has a maximum there."], "structure": {"cell": {"a": 5.638, "c": 3.964}, "sites": [["Zr", "1a", 0, 0, 0], ["Pd", "2f", 0, 0.5, 0], ["Pd", "4k", 0.2486, 0.2486, 0.5], ["Ag", "1c", 0.5, 0.5, 0]], "relaxed_in": "r²SCAN", "starting_structure": "a guess, made by putting other elements into another crystal's structure, and relaxing or resizing it with learned potentials"}, "values": {"mean_charges_e": {"Zr": 1.84, "Pd": -0.33, "Ag": 0.13}, "mean_basin_volumes_Å3": {"Zr": 12.3, "Pd": 16.4, "Ag": 15.2}}, "ground_state": {"method": "r²SCAN", "program": "our DFT code", "energy_above_hull_meV_per_atom": 9, "magnetic_order": "none"}, "run_times": {"this_property": ["Our DFT code, r²SCAN single point with Bader charges (8 atoms, 686 k-points): 22 s on 4 vCPUs (AMD EPYC)."]}}